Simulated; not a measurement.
{"step": "C2H5* → CH3* + CH2*", "face": "TiN(100)", "method": "r²SCAN+rVV10 single points in two plane-wave PAW programs, our DFT code and VASP 6.6.1 (at 600 eV, mostly on its GW or hard potentials, with real-space projectors and from a rough start in RPBE), on a saddle and the minima on its two sides, as rev-vdW-DF2 made them from a learned potential's path. They share the slab of 96 atoms, the k-mesh and the smearing. Both values are without spin, so that they can be compared. rev-vdW-DF2 found no moment at the saddle, though r²SCAN may have a lower, magnetic state. The minima needn't be the lowest states of the reactants and products, and a star marks what is adsorbed. This tests the programs, and says nothing of the functional's own error.", "bonded": {"before": "C to 1 N", "top": "C to 1 N and 2 Ti; C to 1 Ti", "after": "C to 1 N and 2 Ti; C to 1 Ti"}, "top_above_the_minimum_before_it_eV": {"our DFT code": 1.483, "VASP": 1.482, "difference": "0.001 eV, 0.1% of their mean size"}, "top_above_the_minimum_after_it_eV": {"our DFT code": 0.792, "VASP": 0.793, "difference": "0.001 eV, 0.1% of their mean size"}, "run_times": ["r²SCAN+rVV10 single point on a slab in our DFT code, with a search for lower electronic states, 3 runs (103 atoms): 153 to 227 s each on 16 vCPUs (AMD EPYC, Intel Xeon)."]}